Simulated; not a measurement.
{"series": "Adsorption of Cl2 on the bare nonpolar faces of hexagonal semiconductors", "what_changes": "the compound", "about": "These values are gathered from the members' own records, and the series may have further members that aren't given here. A pair of members is compared in the methods that have both. The methods disagree on it if two put it in opposite orders, each by more than any stated margin, and it's otherwise too close to tell if one is within that margin. Signs are counted likewise. A percentage is null where the mean size is within the margin. Agreement between methods doesn't show that they're right.", "quantities": [{"quantity": "adsorption energy, in eV", "methods_and_checks": ["Plane-wave PAW DFT, with one adsorbate in a periodic slab's cell. A learned potential proposed the poses, r²SCAN+rVV10 relaxed the best, and the other functionals took its lowest structure, which they relaxed again on metals and left as it was elsewhere, so another form may be lower in them. Each value is for the lowest structure found in which the adsorbate stays whole, counted from the clean slab and the free adsorbate, and is negative for binding. A member that reacted in every start, or in effect in its lowest structure, is missing. Reactions weren't searched for and no barrier was calculated, so a member with no remark on a lower product may be only metastable too. Members can also differ in their cell, as each one's coverage shows, and unlike surfaces in their slab's thickness and in how fully they're ended."], "members": [{"member": "bare AlN(10-10)", "note": "1.1 per nm²; Cl bonded to the surface's Al at 2.23 Å; the search also met a lower product of a reaction, at -3.77 eV in r²SCAN+rVV10; its class is unchecked against measurements", "r²SCAN+rVV10": -1.28, "rev-vdW-DF2": -1.22, "RPBE-D3": -1.17, "HSE06-D3": -1.12, "ωB97M-V": -0.62}, {"member": "bare GaN(10-10)", "note": "1.0 per nm²; Cl bonded to the surface's Ga at 2.34 Å; the search also met a lower product of a reaction, at -3.25 eV in r²SCAN+rVV10; its class is unchecked against measurements", "r²SCAN+rVV10": -0.91, "rev-vdW-DF2": -0.84, "RPBE-D3": -0.79, "HSE06-D3": -0.76, "ωB97M-V": -0.34}, {"member": "bare wurtzite ZnO(10-10)", "note": "0.7 per nm²; Cl bonded to the surface's Zn at 2.51 Å; the search also met a lower product of a reaction, at -1.52 eV in r²SCAN+rVV10; that product may have a partly filled band, so its energy may depend more than usual on the coverage; its class is unchecked against measurements", "r²SCAN+rVV10": -0.86, "rev-vdW-DF2": -0.78, "RPBE-D3": -0.7, "HSE06-D3": -0.71, "ωB97M-V": -0.53}], "agreement": {"margin": 0.05, "all methods": {"on_each_member's_sign": {"agree": 3, "disagree": 0}, "on_each_pair's_order": {"agree": 2, "disagree": 1}}, "rev-vdW-DF2 against r²SCAN+rVV10": {"on_each_member's_sign": {"agree": 3, "disagree": 0}, "on_each_pair's_order": {"agree": 2, "disagree": 0, "too_close_to_tell": 1}, "mean_difference": 0.07, "mean_absolute_difference_as_percent_of_the_mean_size": 6.9, "mean_absolute_difference_in_changes_between_members_as_percent_of_their_mean_size": 4.8}, "RPBE-D3 against r²SCAN+rVV10": {"on_each_member's_sign": {"agree": 3, "disagree": 0}, "on_each_pair's_order": {"agree": 2, "disagree": 0, "too_close_to_tell": 1}, "mean_difference": 0.13, "mean_absolute_difference_as_percent_of_the_mean_size": 12.8, "mean_absolute_difference_in_changes_between_members_as_percent_of_their_mean_size": 11.9}, "HSE06-D3 against r²SCAN+rVV10": {"on_each_member's_sign": {"agree": 3, "disagree": 0}, "on_each_pair's_order": {"agree": 2, "disagree": 0, "too_close_to_tell": 1}, "mean_difference": 0.153, "mean_absolute_difference_as_percent_of_the_mean_size": 15.1, "mean_absolute_difference_in_changes_between_members_as_percent_of_their_mean_size": 2.4}, "ωB97M-V against r²SCAN+rVV10": {"on_each_member's_sign": {"agree": 3, "disagree": 0}, "on_each_pair's_order": {"agree": 2, "disagree": 0, "too_close_to_tell": 1}, "mean_difference": 0.52, "mean_absolute_difference_as_percent_of_the_mean_size": 51.1, "mean_absolute_difference_in_changes_between_members_as_percent_of_their_mean_size": 78.6}}}]}